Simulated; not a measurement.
{"formula": "BaNb2O4", "space_group": "Pbcm", "property": "band gap", "method": {"name": "HSE06, without phonons or spin–orbit coupling, but for the values that name the coupling", "program": "dft", "known_error": "In our tests on 150 semiconductors to which it gave 1 to 4 eV, HSE06 missed the measured gap by 0.3 eV on average, and was up to about 1 eV too narrow in ionic ones."}, "notes": ["HSE06's band edges were sought on its k-mesh, at points where the ground state's bands lie at or near their edges, and where its own levels pointed to a narrower gap. So a place that symmetry doesn't fix is usually taken from those bands, and is only rough.", "Coordinates of k are in the reciprocal axes of the conventional cell."], "values": {"band_gap_eV": 1.46, "gap_type": "indirect", "valence_top_at": "Γ", "conduction_bottom_at": "near k = (0.17, 0, 0.14)", "least_direct_gap_eV": 1.52, "least_direct_gap_at": "Γ", "band_gap_with_spin_orbit_eV": 1.46}, "structure": {"cell": {"a": 5.12, "b": 13.248, "c": 5.907}, "sites": [["Ba", "4d", 0.2085, 0.0038, 0.25], ["Nb", "4c", 0.3481, 0.25, 0], ["Nb", "4d", 0.1533, 0.748, 0.25], ["O", "4d", 0.4815, 0.6519, 0.25], ["O", "4d", 0.4882, 0.8451, 0.25], ["O", "8e", 0.0127, 0.1513, 0.5045]], "relaxed_in": "r²SCAN", "starting_structure": "a guess, made by putting other elements into another crystal's structure, and relaxing or resizing it with learned potentials"}, "ground_state": {"method": "r²SCAN", "program": "dft", "energy_above_hull_meV_per_atom": 44, "band_gap_eV": 0.96, "magnetic_order": "none"}, "notes_on_the_results": {"notes": ["At their nearest, the two edges' k-points lie 0.26 Å⁻¹ apart.", "Spin–orbit coupling doesn't change the gap in r²SCAN on this structure, and so is taken not to change HSE06's."]}, "run_times": {"this_property": ["HSE06 single point with band energies (28 atoms, 36 k-points, bands at 3 k-points): 37 s on 32 vCPUs (AMD EPYC).", "HSE06 single point (28 atoms, 36 k-points): 99 s on 32 vCPUs (AMD EPYC).", "r²SCAN+SOC single point with band energies (28 atoms, 40 k-points, with a search for the band edges over many further k-points): 47 s on 16 vCPUs (AMD EPYC).", "Together these used 85 vCPU-minutes.", "Of these, the runs added for a study of the band edges with spin–orbit coupling (methods run: r²SCAN+SOC) used 13 vCPU-minutes.", "A calculation may also rest on runs that weren't added for it."]}}